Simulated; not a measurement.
{"series": "Pairs of C on a site of O with a defect between the sites in monoclinic HfO2, at the charge +1", "what_changes": "the partner", "about": "These values are gathered from the members' own records, and the series may have further members that aren't given here. A pair of members is compared in the methods that have both. The methods disagree on it if two put it in opposite orders, each by more than any stated margin, and it's otherwise too close to tell if one is within that margin. Signs are counted likewise. A percentage is null where the mean size is within the margin. Agreement between methods doesn't show that they're right.", "quantities": [{"quantity": "the relaxation volume with the Fermi level tied to the conduction band's edge, in Å³", "methods_and_checks": ["Plane-wave PAW DFT, from supercells' stresses, with each method on its own lattice. Against measurements, and as a share of their mean size, HSE06 missed the volumes of 12 dopants in Si, Ge, GaAs and diamond by 20% on average, the pressure shifts of 16 levels in Si, Ge, GaAs and InP by 19%, and the traceless dipoles of 6 defects in Si and diamond by 26%, with every clear sign right. Most of those levels' shifts are largely the band's own. No other host was checked, and so no oxide or nitride."], "members": [{"member": "an interstitial H", "HSE06": 2.3, "DD-r²SCAN": 3.1, "r²SCAN": 3.1}, {"member": "an interstitial Li", "HSE06": 9.8, "DD-r²SCAN": 11.1, "r²SCAN": 10.8}], "agreement": {"margin": 0.7, "all methods": {"on_each_member's_sign": {"agree": 2, "disagree": 0}, "on_each_pair's_order": {"agree": 1, "disagree": 0}}, "DD-r²SCAN against HSE06": {"on_each_member's_sign": {"agree": 2, "disagree": 0}, "on_each_pair's_order": {"agree": 1, "disagree": 0}, "mean_difference": 1.05, "mean_absolute_difference_as_percent_of_the_mean_size": 17.4, "mean_absolute_difference_in_changes_between_members_as_percent_of_their_mean_size": 6.7}, "r²SCAN against HSE06": {"on_each_member's_sign": {"agree": 2, "disagree": 0}, "on_each_pair's_order": {"agree": 1, "disagree": 0}, "mean_difference": 0.9, "mean_absolute_difference_as_percent_of_the_mean_size": 14.9, "mean_absolute_difference_in_changes_between_members_as_percent_of_their_mean_size": 2.7}}}]}